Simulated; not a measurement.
{"formula": "Y3AgO6", "space_group": "P-1", "property": "lattice thermal conductivity", "of": {"temperature_K": 300}, "method": {"name": "the phonons' Boltzmann equation with three-phonon, four-phonon and isotope scattering, and wave-like tunnelling between branches, on forces from r²SCAN", "program": "The DFT code, phono3py 4.13 and FourPhonon 1.3, with our own scripts for the force constants", "known_error": "In our test of r²SCAN near 300 K on 44 crystals that are bonded in three dimensions, it lay typically 13% above single crystals' measured values and 50% above polycrystals', and one in ten was off by a factor of 2."}, "notes": ["The crystal is taken as perfectly ordered, and any mixing of its elements on one kind of site, as in a solid solution, would usually lower the conductivity, and greatly if their masses differ widely.", "The conductivity is a mean over directions, for the perfect lattice as it is at 0 K, whether or not that survives to this temperature.", "The force constants were fitted to the forces in 142 randomly displaced supercells, with Born charges found by perturbation theory with r²SCAN.", "The strongest bonds set the cubic forces' share, which says little of a loosely held atom.", "The carriers' medians are weighted by the heat that each mode carries, and that of the free path needn't be the product of the other two. These medians follow whichever modes still carry the heat, so more scattering can raise them.", "Branches are counted from the lowest at each wavevector.", "The phonons' mesh has 945 wavevectors, and a listed mode's share of the heat is that of all its equivalent wavevectors together. The modes nearest Γ also stand for the longer waves that the mesh misses, so their shares, and those of the lowest frequencies, depend on the mesh.", "Tunnelling between branches is in the conductivity, and is left out of the shares of the heat and of the medians.", "An element's sites are numbered in the order in which the structure lists them.", "Wavevectors q are in the reciprocal axes of the conventional cell.", "The remaining notes are on the crystal's structure and ground state.", "In our tests on oxides and fluorides of Cu or Ag that is beyond divalent, the gap in r²SCAN was typically 45 to 65% narrower than HSE06's, which may itself be too wide."], "structure": {"cell": {"a": 3.565, "b": 5.534, "c": 7.016, "alpha": 90.11, "beta": 102.85, "gamma": 91.29}, "sites": [["Ag", "1a", 0, 0, 0], ["Y", "1b", 0, 0, 0.5], ["Y", "2i", 0.3862, 0.4685, 0.2351], ["O", "2i", 0.1296, 0.8002, 0.7879], ["O", "2i", 0.1662, 0.3134, 0.8935], ["O", "2i", 0.4773, 0.7436, 0.4714]], "relaxed_in": "r²SCAN", "starting_structure": "a guess, made by putting other elements into another crystal's structure, and relaxing or resizing it with learned potentials"}, "values": {"conductivity_W_per_m_K": 9.8, "conductivity_by_axis_W_per_m_K": {"a": 9.9, "b": 11, "c": 8.4}, "principal_conductivities_W_per_m_K": [7.8, 9.9, 12], "isotopically_pure_conductivity_W_per_m_K": 9.8, "conductivity_in_100_nm_grains_W_per_m_K": 5.3, "conductivity_by_axis_within_one_100_nm_grain_W_per_m_K": {"a": 5.4, "b": 5.8, "c": 4.7}, "frequency_below_which_heat_is_carried_in_100_nm_grains_cm-1": {"50%": 97, "90%": 256}, "percent_of_heat_by_the_lowest_three_branches_in_100_nm_grains": 60, "lattice_thermal_diffusivity_mm2_per_s": 4.0, "isochoric_heat_capacity_MJ_per_m3_K": 2.46, "heat_carriers": {"median_free_path_nm": 91, "median_speed_km_per_s": 3.4, "median_lifetime_ps": 23, "percent_of_heat_capacity_that_carries_half_the_heat": 0.43}, "frequency_below_which_heat_is_carried_cm-1": {"50%": 59, "90%": 184}, "percent_of_heat_by_frequency_cm-1": {"0 to 50": 37, "50 to 100": 37, "100 to 150": 12, "150 to 200": 7, "200 to 250": 2, "250 to 300": 1, "over 300": 5}, "percent_of_heat_by_branch": {"1": 19, "2": 31, "3": 28, "4": 4, "5": 2, "6": 2, "7 to 30": 14}, "modes_that_carry_the_most_heat": [{"branch": 3, "at": "q = (0, 1/9, 0)", "equivalent_wavevectors": 2, "frequency_cm-1": 50, "speed_km_per_s": 7.4, "lifetime_ps": 77, "percent_of_heat": 5.3}, {"branch": 3, "at": "q = (1/15, 0, 0)", "equivalent_wavevectors": 2, "frequency_cm-1": 40, "speed_km_per_s": 6.1, "lifetime_ps": 89, "percent_of_heat": 3.9}, {"branch": 2, "at": "q = (1/15, 0, 0)", "equivalent_wavevectors": 2, "frequency_cm-1": 22, "speed_km_per_s": 3.9, "lifetime_ps": 130, "percent_of_heat": 2.3}, {"branch": 3, "at": "q = (1/15, 0, −1/7)", "equivalent_wavevectors": 2, "frequency_cm-1": 59, "speed_km_per_s": 6.8, "lifetime_ps": 40, "percent_of_heat": 2.2}, {"branch": 2, "at": "q = (1/15, −1/9, 0)", "equivalent_wavevectors": 2, "frequency_cm-1": 36, "speed_km_per_s": 3.9, "lifetime_ps": 130, "percent_of_heat": 2.1}, {"branch": 1, "at": "q = (0, 1/9, 0)", "equivalent_wavevectors": 2, "frequency_cm-1": 20, "speed_km_per_s": 3.1, "lifetime_ps": 170, "percent_of_heat": 2.1}, {"branch": 2, "at": "q = (1/15, 1/9, 0)", "equivalent_wavevectors": 2, "frequency_cm-1": 35, "speed_km_per_s": 3.8, "lifetime_ps": 120, "percent_of_heat": 1.8}, {"branch": 3, "at": "q = (0, 0, 1/7)", "equivalent_wavevectors": 2, "frequency_cm-1": 43, "speed_km_per_s": 6.3, "lifetime_ps": 32, "percent_of_heat": 1.7}], "heat_capacity_weighted_anharmonic_linewidth_percent_of_frequency": 2.2, "cubic_forces_at_classical_thermal_displacements_percent_of_harmonic": 15, "four_phonon_percent_of_heat_carrying_phonons_scattering": 4, "tunnelling_percent_of_conductivity": 4}, "ground_state": {"method": "r²SCAN", "program": "dft", "energy_above_hull_meV_per_atom": 0, "magnetic_order": "none"}, "notes_on_the_results": {"notes": ["The direction of the lowest principal value lies 16° from the normal to a and b.", "The conductivity would be 4% higher without four-phonon scattering, and unchanged in the relaxation-time approximation.", "Our own correction for the longest sound waves, which phono3py's mesh samples poorly, gives 16% of the conductivity.", "The grains' walls are taken to scatter every phonon. The conductivity in grains includes 0.35 W/(m K) of tunnelling, which was calculated again with the walls' scattering added to the modes' widths. The values by axis within one grain include tunnelling.", "Tunnelling isn't calculated again for the mean values without four-phonon scattering and with one isotope of each element, but is held at 0.35 W/(m K).", "By the fitted force constants, the lowest optical mode at Γ is 105 cm⁻¹, with 63% of its kinetic energy on Y (57% on Y1), 23% on O (15% on O2) and 14% on Ag; and the lowest mode of the waves that double the cell, at q = (1/2, 0, 1/2), is 60 cm⁻¹, with 84% of its kinetic energy on Y (81% on Y1) and 16% on O. A mode can be low because its atoms are heavy, so these shares needn't show which atom is held most loosely.", "A separate calculation of its harmonic spectrum, by frozen waves, found no imaginary mode at its own wavevectors."]}, "run_times": {"this_property": ["Drawing of randomly displaced supercells: 2 s on 4 vCPUs (Intel Xeon).", "r²SCAN single point, 94 runs: from 14 s (30 atoms, 12 k-points) to 28 s (40 atoms, 12 k-points) on 4 vCPUs (AMD EPYC), summing to 33 min.", "r²SCAN single point, 52 runs: from 6 s (50 atoms, 10 k-points) to 18 s (30 atoms, 36 k-points) on 16 vCPUs (AMD EPYC), summing to 9.5 min.", "r²SCAN DFPT permittivity and Born charges with their ground state (10 atoms, 108 k-points, further k-points of its own for the field's response): 26 s on 16 vCPUs (Intel Xeon).", "phono3py and FourPhonon, phonon Boltzmann transport with three-phonon scattering and randomly sampled four-phonon processes, after a fit of force constants to given forces (10 atoms, 945 three-phonon q-points): 13 min on 16 vCPUs (AMD EPYC).", "Together these used 8.3 vCPU-hours."]}}